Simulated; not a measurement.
{"formula": "Ca2In3", "space_group": "Fdd2", "property": "Bader charges", "method": {"name": "r²SCAN, with Bader's analysis of the density", "program": "our DFT code", "known_error": "In our tests on over 100 crystals, our DFT code's and VASP's mean charges of an element differed by 0.01 e in the median, and by about 0.3 e at most, in perchlorates, where our DFT code's match a calculation with all the electrons."}, "notes": ["A Bader charge is not an oxidation state: in a salt it's usually smaller, and in an alloy it also counts how the atoms share the space.", "Our own script averages the atoms' charges, and gives any maximum of the density on a bond between two like atoms of a non-metal or metalloid to those atoms.", "Electrons between the atoms, as in an electride, count as an atom's unless the density has a maximum there."], "structure": {"cell": {"a": 10.978, "b": 16.061, "c": 6.427}, "sites": [["Ca", "16b", 0.075, 0.1964, 0], ["In", "8a", 0, 0, 0.1678], ["In", "16b", 0.0684, 0.1195, 0.5161]], "relaxed_in": "r²SCAN", "starting_structure": "a guess, made by putting other elements into a known structure and scaling its cell"}, "values": {"mean_charges_e": {"Ca": 1.35, "In": -0.9}, "mean_basin_volumes_Å3": {"Ca": 16.2, "In": 36.4}}, "ground_state": {"method": "r²SCAN", "program": "our DFT code", "energy_above_hull_meV_per_atom": 60, "magnetic_order": "none"}, "run_times": {"this_property": ["Our DFT code, r²SCAN single point with Bader charges (10 atoms, 300 k-points): 53 s on 4 vCPUs (AMD EPYC)."]}}